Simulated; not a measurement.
{"formula": "GaAlP2", "space_group": "R3m", "property": "surface energy and band edges", "of": {"face": "(0 1 -1 5)", "terminations": ["Al, with P at 0.32 Å beneath it as cut", "P, with Ga at 0.31 Å beneath it as cut"]}, "method": {"name": "r²SCAN on a slab", "program": "dft"}, "notes": ["The cut breaks 6.1 Ga–P (2.37 Å) and 3.1 Al–P (2.37 Å) bonds per nm², for the two new faces together.", "The slab's two sides differ, so its energy and stress are their means, and any pair of numbers is in the order of the terminations.", "The slab is bare and stoichiometric. A learned potential (PET-OMat) chose its cut.", "The remaining notes are on the crystal's structure and ground state.", "The gap in r²SCAN is typically 20 to 30% too narrow, by our tests."], "caution": "Some of these results are doubtful; see the notes after them.", "structure": {"cell": {"a": 3.866, "c": 18.936}, "sites": [["Ga", "3a", 0, 0, 0], ["Al", "3a", 0, 0, 0.4997], ["P", "3a", 0, 0, 0.125], ["P", "3a", 0, 0, 0.6249]], "relaxed_in": "r²SCAN", "starting_structure": "a guess, made by putting other elements into another crystal's structure, and relaxing or resizing it with learned potentials", "slab": {"atoms": 32, "thickness_A": 20.1, "surface_cell": {"a": 3.87, "b": 8.64, "gamma": 77.1}}}, "values": {"mean_surface_energy_J_per_m2": null, "ionisation_energy_eV": null, "electron_affinity_eV": null}, "ground_state": {"method": "r²SCAN", "program": "dft", "energy_above_hull_meV_per_atom": 3, "magnetic_order": "none"}, "notes_on_the_results": {"notes": ["As cut, the slab has an electric field inside, from a polar cut or from charge that passes between its sides, and it wasn't relaxed. Another termination of this face needn't have one. Such a field tilts a slab's levels, and makes its energy depend on its thickness. So its figures are unreliable, and none is given as a value."], "on_the_method": {"known_error": "None applies, since it gives no value."}}, "run_times": {"this_property": ["The learned potential PET-OMat, first guess at the structure, which DFT may not use (4 atoms): 8 s on 4 vCPUs (AMD EPYC).", "The learned potential PET-OMat, screening and relaxations of candidate slabs, 5 runs (at most 128 atoms): from 30 s (1 face) to 2.2 min (12 faces) on 16 vCPUs, summing to 4.9 min.", "r²SCAN relaxation in a fixed cell, 4 runs (cell with vacuum): from 13 s (28 atoms, 9 k-points, 4 steps) to 26 s (40 atoms, 10 k-points, 4 steps) on 16 vCPUs (AMD EPYC), summing to 85 s.", "r²SCAN single point, 13 runs: from 6 s (4 atoms, 144 k-points) to 47 s (4 atoms, 2,548 k-points) on 4 vCPUs (AMD EPYC), summing to 3.7 min.", "r²SCAN single point, 10 runs: from 18 s (40 atoms, 9 k-points, cell with vacuum) to 1.9 min (56 atoms, 63 k-points, cell with vacuum) on 16 vCPUs (AMD EPYC), summing to 7.3 min.", "r²SCAN single point with band energies, 2 runs (40 atoms, cell with vacuum): 43 s (9 k-points, bands at 20 k-points) and 69 s (12 k-points, bands at 21 k-points) on 16 vCPUs (AMD EPYC).", "r²SCAN single point with band energies (4 atoms, 108 k-points, bands at 1 k-point): 4 s on 4 vCPUs (AMD EPYC).", "HSE06 single point with band energies (4 atoms, 108 k-points, bands at 1 k-point): 8 s on 16 vCPUs (AMD EPYC).", "HSE06 single point, 2 runs (28 atoms, cell with vacuum): 2.2 min (4 k-points) and 4.5 min (8 k-points) on 16 vCPUs (AMD EPYC).", "Together these used 6.2 vCPU-hours.", "These runs were for 6 cuts of its faces together."]}}